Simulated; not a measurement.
{"material": "I-42d CuBSe₂(101) on R-3m CaCN₂(01-12)", "family": "junctions of semiconductors and insulators", "design": {"substrate": "CaCN2", "film": "CuBSe2", "fit": 1}, "method": "One abrupt interface between two stoichiometric slabs in vacuum, at 0 K, with the film strained to the substrate. Each crystal was relaxed beforehand in r²SCAN+rVV10 in VASP. The learned potential PET-MAD ranked its faces and endings, and with D3 chose the arrangement, and but for a ferromagnet set the film's thinning and inner displacements and each slab's far face, which DFT holds as they are. r²SCAN+rVV10 in our DFT code (PAW, 480 eV, dipole correction) relaxed up to 6 Å on each side of the interface, and the same atoms of each slab alone, for up to three pairs of endings. The values are those of the pair with the highest work of separation less what its two cuts cost in the potential. Band edges are those of the unstrained bulk crystals in HSE06, plus any spin–orbit shift from r²SCAN in VASP, lined up by the atoms' potentials in each slab's middle, and followed to the interface along any field there.", "check_against_measurements": {"summary": "The valence offsets were compared with published measurements on 103 pairs, whatever face was measured, and the conduction offsets on 40, many of them derived from measured gaps. They were 0.91 and 0.93 eV off (root mean square). Half of the valence offsets were within 0.38 eV, but 19 missed by over 1 eV, and the worst by 3.9 eV. Sorted afterwards, those with a face that is said to be made neutral by a partly filled plane, or with a warning of a field, did no better than predicting no change, and those with a gap of over 6 eV were about 1.2 eV off. The work and the dipole are unchecked. About a fifth of the library was added after this comparison: most of its magnets, ordered alloys and semimetals, every crystal of over 24 atoms, and those with Pr, Nd or a noble gas.", "properties": {"valence offset": {"bar": "missed, with a mean error in a change of 0.92 eV, against a bar of 0.35 and 1.76 for predicting no change", "least_change_taken_as_resolved": "0.95 eV"}, "conduction offset": {"bar": "missed, with a mean error in a change of 0.70 eV, against a bar of 0.35 and 1.42 for predicting no change", "least_change_taken_as_resolved": "0.95 eV"}}}, "known_limit": "Where a line on other endings gives only their values, their warnings weren't printed. Such an ending may have a field, charge in its bands, next to no gap or rearranged atoms, as about half of those in a test of junctions did. Our DFT code often warns that a k-mesh, which is shifted off Γ, lacks the crystal's symmetry. For 107 bulk crystals with that warning, the HSE06 gaps were within 0.1 eV of VASP's. Its effect on the slabs is untested.", "warnings": ["Nothing tests whether the two crystals would react, or whether this interface could be grown. Other faces, endings or oxygen contents can give very different values."], "substrate": {"formula": "CaCN2", "space_group": "R-3m", "lattice_lengths_A": [3.667, 3.667, 14.834], "face": "(01-12)", "cells_in_the_ending": 1, "outer_planes_before_relaxing": "N, CaC at 0.5 Å, N at 1.0 Å, N at 2.9 Å", "hse06_gap_eV": 4.85, "spin_orbit_coupling_included": false, "bare_ionisation_energy_eV": 5.4, "bare_electron_affinity_eV": 0.55}, "film": {"formula": "CuBSe2", "space_group": "I-42d", "lattice_lengths_A": [5.273, 5.273, 9.643], "face": "(101)", "cells_in_the_ending": 1, "outer_planes_before_relaxing": "Cu, Se at 0.6 Å, Cu at 1.2 Å, Se at 1.9 Å", "hse06_gap_eV": 2.34, "spin_orbit_coupling_included": true, "bare_ionisation_energy_eV": 5.27, "bare_electron_affinity_eV": 2.92}, "fit": "2 cells of CuBSe₂(101) on 3 of CaCN₂(01-12), with [010] along [01-1-1], in 59.2 Å² and 148 atoms; the film is strained by +2.0% and +0.1% in the plane and −0.9% along its normal", "values": {"valence_offset_eV": 1.16, "conduction_offset_eV": -1.35, "work_of_separation_J_per_m2": 0.6, "shortest_distance_across_A": 2.0, "interface_dipole_eV": 1.03, "alignment": "straddling (type I), with the lower conduction edge in CuBSe₂ and the higher valence edge in CuBSe₂"}, "standard_errors": {}, "definitions": {"valence_offset_eV": "The film's valence edge less the substrate's.", "conduction_offset_eV": "The film's conduction edge less the substrate's.", "work_of_separation_J_per_m2": "The energy to part the interface into two relaxed slabs, with the film still strained.", "shortest_distance_across_A": "The shortest distance between an atom of the substrate and one of the film.", "interface_dipole_eV": "How far joining raises the film's levels against the substrate's, from where a common vacuum level puts them."}, "search": ["the learned potential PET-MAD, with D3's dispersion, relaxed 32 placings of 2 pairs of endings, and has a work of separation of 0.66 J/m² for this one", "CaCN₂ ends, before relaxing and in one cell of its face, in N, CaC at 0.5 Å, N at 1.0 Å, N at 2.9 Å", "CuBSe₂ ends, before relaxing and in one cell of its face, in Cu, Se at 0.6 Å, Cu at 1.2 Å, Se at 1.9 Å"], "other_endings": ["in the same DFT with CuBSe₂ ending in Se, B at 0.4 Å, Se at 0.9 Å, B at 1.5 Å, which ranks 0.34 J/m² behind: valence offset −0.50 eV, conduction offset −3.01 eV, dipole −0.14 eV and work of separation 0.26 J/m²"], "bonding": "shortest distance across 2.00 Å (Cu–N, the film's atom first); contacts within 1.17 times their covalent radii and 0.7 Å of both atoms' shortest: Cu–N 3.4 per nm² at 2.00–2.08 Å, Se–Ca 5.1 per nm² at 3.00–3.35 Å, Cu–Ca 1.7 per nm² at 3.16 Å", "structure": {"cell_A": [[0.0, 5.379, 0.0], [-11.001, 0.0, 0.0], [0.0, 0.0, 51.2]], "symbols": "N Ca C N N Ca C N N Ca C N N Ca C N N Ca C N N Ca C N N Ca C N N Ca C N N Ca C N N Ca C N N Ca C N N Ca C N N Ca C N N Ca C N N Ca C N N Ca C N N Ca C N N Ca C N N Ca C N N Ca C N N Ca C N Se B Se B Se Cu Se Cu Se B Se B Se Cu Se Cu Se B Se B Se Cu Se Cu Se B Se B Se Cu Se Cu Se B Se B Se Cu Se Cu Se B Se B Se Cu Se Cu Se B Se B Se Cu Se Cu Se B Se B Se Cu Se Cu", "substrate_atoms": 84, "positions_from_the_learned_potential_A": [[-5.5, 1.68, 6.89], [-7.33, 3.15, 7.33], [-5.5, 0.52, 7.25], [-5.5, 4.72, 7.64], [-7.33, 2.97, 9.73], [-5.5, 4.52, 10.15], [-7.33, 1.83, 10.19], [-3.67, 0.7, 10.65], [-5.5, 4.2, 12.61], [-7.33, 0.38, 13.09], [-5.5, 3.07, 13.09], [-5.5, 1.94, 13.58], [-7.33, 0.07, 15.53], [-5.5, 1.63, 16.01], [-7.33, 4.32, 16.01], [-3.67, 3.19, 16.5], [-5.5, 1.32, 18.45], [-7.33, 2.88, 18.93], [-5.5, 0.19, 18.93], [-5.5, 4.44, 19.42], [-7.33, 2.63, 21.39], [-5.49, 4.2, 21.85], [-7.36, 1.48, 21.82], [-3.56, 0.32, 22.31], [-5.49, 4.1, 24.38], [-7.3, 0.2, 24.64], [-5.49, 2.87, 24.41], [-5.49, 1.66, 24.4], [-1.83, 1.68, 6.89], [-3.66, 3.15, 7.33], [-1.83, 0.52, 7.25], [-1.83, 4.72, 7.64], [-3.67, 2.97, 9.73], [-1.83, 4.52, 10.15], [-3.67, 1.83, 10.19], [-11.0, 0.7, 10.65], [-1.83, 4.2, 12.61], [-3.67, 0.38, 13.09], [-1.83, 3.07, 13.09], [-1.83, 1.94, 13.58], [-3.67, 0.07, 15.53], [-1.83, 1.63, 16.01], [-3.67, 4.32, 16.01], [-0.0, 3.19, 16.5], [-1.83, 1.32, 18.45], [-3.67, 2.88, 18.93], [-1.83, 0.19, 18.93], [-1.83, 4.44, 19.42], [-3.68, 2.59, 21.39], [-1.83, 4.1, 21.88], [-3.62, 1.45, 21.85], [-0.05, 0.32, 22.45], [-1.89, 3.8, 24.45], [-3.68, 0.19, 24.72], [-1.87, 2.73, 25.03], [-1.83, 1.63, 25.61], [-9.17, 1.68, 6.89], [-11.0, 3.15, 7.33], [-9.16, 0.52, 7.25], [-9.16, 4.72, 7.64], [-0.0, 2.97, 9.73], [-9.17, 4.52, 10.15], [-11.0, 1.83, 10.19], [-7.33, 0.7, 10.65], [-9.17, 4.2, 12.61], [0.0, 0.38, 13.09], [-9.17, 3.07, 13.09], [-9.17, 1.94, 13.58], [-11.0, 0.07, 15.53], [-9.17, 1.63, 16.01], [0.0, 4.32, 16.01], [-7.33, 3.19, 16.5], [-9.17, 1.32, 18.45], [0.0, 2.88, 18.93], [-9.17, 0.19, 18.93], [-9.17, 4.44, 19.42], [-11.0, 2.54, 21.42], [-9.18, 4.16, 21.82], [-0.02, 1.43, 21.93], [-7.4, 0.33, 22.24], [-9.12, 3.92, 24.29], [-0.03, 0.03, 24.86], [-9.15, 2.79, 24.74], [-9.19, 1.64, 25.21], [-6.57, 3.28, 44.31], [-5.11, 2.27, 43.43], [-3.28, 3.07, 43.63], [-7.18, 4.65, 42.92], [-5.45, 0.55, 42.55], [-3.6, 4.62, 41.82], [-2.02, 0.9, 41.18], [-5.81, 1.98, 40.67], [-4.0, 3.33, 39.86], [-2.45, 1.98, 39.47], [-6.25, 0.38, 38.92], [-4.55, 4.67, 38.35], [-2.98, 0.64, 37.98], [-6.66, 1.99, 37.21], [-4.98, 3.58, 36.62], [-3.29, 1.99, 36.04], [-6.98, 0.64, 35.28], [-5.41, 4.68, 34.9], [-3.71, 0.38, 34.33], [-2.02, 4.67, 33.76], [-5.95, 3.33, 33.39], [-4.13, 1.99, 32.63], [-2.44, 3.59, 32.03], [-6.32, 4.67, 31.47], [-4.46, 0.58, 30.74], [-2.86, 4.66, 30.28], [-6.72, 3.05, 29.78], [-5.01, 1.9, 29.24], [-3.34, 3.16, 28.83], [-6.9, 4.95, 28.44], [-5.54, 1.2, 27.37], [-4.51, 4.63, 27.63], [-1.07, 0.59, 44.31], [-10.61, 4.96, 43.43], [-8.79, 0.38, 43.63], [-1.68, 1.96, 42.92], [-10.95, 3.24, 42.55], [-9.1, 1.94, 41.82], [-7.52, 3.59, 41.18], [-0.31, 4.67, 40.67], [-9.5, 0.64, 39.86], [-7.95, 4.67, 39.47], [-0.75, 3.07, 38.92], [-10.05, 1.98, 38.35], [-8.48, 3.33, 37.98], [-1.16, 4.68, 37.21], [-10.48, 0.9, 36.62], [-8.79, 4.68, 36.04], [-1.48, 3.33, 35.28], [-10.91, 1.99, 34.9], [-9.21, 3.07, 34.33], [-7.52, 1.98, 33.76], [-0.45, 0.64, 33.39], [-9.63, 4.68, 32.63], [-7.96, 0.9, 32.05], [-0.83, 1.92, 31.43], [-10.02, 3.32, 30.76], [-8.45, 2.01, 30.35], [-1.24, 0.43, 29.63], [-10.55, 4.61, 29.22], [-8.96, 0.62, 28.89], [-1.46, 1.85, 27.59], [-10.9, 3.78, 27.44], [-9.62, 1.88, 27.09]], "relaxed_positions_A": [[-5.5, 1.68, 6.89], [-7.33, 3.15, 7.33], [-5.5, 0.52, 7.25], [-5.5, 4.72, 7.64], [-7.33, 2.97, 9.73], [-5.5, 4.52, 10.15], [-7.33, 1.83, 10.19], [-3.67, 0.7, 10.65], [-5.5, 4.2, 12.61], [-7.33, 0.38, 13.09], [-5.5, 3.07, 13.09], [-5.5, 1.94, 13.58], [-7.33, 0.07, 15.53], [-5.5, 1.63, 16.01], [-7.33, 4.32, 16.01], [-3.67, 3.19, 16.5], [-5.5, 1.32, 18.45], [-7.33, 2.88, 18.93], [-5.5, 0.19, 18.93], [-5.5, 4.44, 19.42], [-7.33, 2.62, 21.37], [-5.49, 4.19, 21.86], [-7.36, 1.47, 21.79], [-3.56, 0.31, 22.26], [-5.47, 4.13, 24.41], [-7.31, 0.22, 24.65], [-5.49, 2.89, 24.38], [-5.5, 1.69, 24.29], [-1.83, 1.68, 6.89], [-3.66, 3.15, 7.33], [-1.83, 0.52, 7.25], [-1.83, 4.72, 7.64], [-3.67, 2.97, 9.73], [-1.83, 4.52, 10.15], [-3.67, 1.83, 10.19], [-11.0, 0.7, 10.65], [-1.83, 4.2, 12.61], [-3.67, 0.38, 13.09], [-1.83, 3.07, 13.09], [-1.83, 1.94, 13.58], [-3.67, 0.07, 15.53], [-1.83, 1.63, 16.01], [-3.67, 4.32, 16.01], [0.0, 3.19, 16.5], [-1.83, 1.32, 18.45], [-3.67, 2.88, 18.93], [-1.83, 0.19, 18.93], [-1.83, 4.44, 19.42], [-3.68, 2.59, 21.37], [-1.83, 4.09, 21.87], [-3.62, 1.45, 21.81], [-0.04, 0.31, 22.4], [-1.89, 3.84, 24.37], [-3.66, 0.25, 24.7], [-1.85, 2.75, 24.93], [-1.81, 1.65, 25.5], [-9.17, 1.68, 6.89], [-11.0, 3.15, 7.33], [-9.16, 0.52, 7.25], [-9.16, 4.72, 7.64], [-0.0, 2.97, 9.73], [-9.17, 4.52, 10.15], [-11.0, 1.83, 10.19], [-7.33, 0.7, 10.65], [-9.17, 4.2, 12.61], [0.0, 0.38, 13.09], [-9.17, 3.07, 13.09], [-9.17, 1.94, 13.58], [-11.0, 0.07, 15.53], [-9.17, 1.63, 16.01], [0.0, 4.32, 16.01], [-7.33, 3.19, 16.5], [-9.17, 1.32, 18.45], [0.0, 2.88, 18.93], [-9.17, 0.19, 18.93], [-9.17, 4.44, 19.42], [-10.99, 2.54, 21.38], [-9.18, 4.15, 21.83], [-0.02, 1.43, 21.89], [-7.4, 0.32, 22.21], [-9.1, 3.94, 24.25], [-0.02, 0.05, 24.83], [-9.15, 2.8, 24.68], [-9.21, 1.64, 25.12], [-6.57, 3.28, 44.26], [-5.11, 2.27, 43.37], [-3.28, 3.07, 43.57], [-7.18, 4.65, 42.87], [-5.45, 0.55, 42.49], [-3.6, 4.63, 41.76], [-2.02, 0.9, 41.12], [-5.8, 1.99, 40.61], [-4.0, 3.33, 39.8], [-2.44, 1.99, 39.42], [-6.24, 0.38, 38.86], [-4.55, 4.68, 38.29], [-2.98, 0.64, 37.92], [-6.66, 2.0, 37.16], [-4.97, 3.59, 36.57], [-3.29, 1.99, 35.99], [-6.98, 0.65, 35.22], [-5.41, 4.68, 34.85], [-3.71, 0.38, 34.28], [-2.02, 4.68, 33.71], [-5.95, 3.33, 33.34], [-4.12, 2.0, 32.57], [-2.43, 3.59, 31.97], [-6.32, 4.66, 31.39], [-4.47, 0.58, 30.69], [-2.88, 4.67, 30.23], [-6.71, 3.03, 29.71], [-5.0, 1.89, 29.18], [-3.36, 3.16, 28.78], [-6.91, 4.93, 28.4], [-5.52, 1.18, 27.31], [-4.59, 4.55, 27.52], [-1.07, 0.59, 44.26], [-10.61, 4.96, 43.37], [-8.78, 0.38, 43.57], [-1.68, 1.96, 42.87], [-10.95, 3.24, 42.49], [-9.1, 1.94, 41.76], [-7.52, 3.59, 41.12], [-0.3, 4.68, 40.61], [-9.5, 0.64, 39.8], [-7.94, 4.68, 39.42], [-0.74, 3.07, 38.86], [-10.05, 1.99, 38.29], [-8.48, 3.33, 37.92], [-1.15, 4.69, 37.16], [-10.48, 0.9, 36.57], [-8.79, 4.68, 35.99], [-1.48, 3.33, 35.22], [-10.91, 1.99, 34.85], [-9.21, 3.07, 34.28], [-7.52, 1.99, 33.71], [-0.44, 0.64, 33.34], [-9.62, 4.69, 32.57], [-7.96, 0.9, 32.0], [-0.83, 1.92, 31.37], [-10.02, 3.32, 30.69], [-8.44, 2.01, 30.3], [-1.25, 0.42, 29.57], [-10.55, 4.61, 29.16], [-8.96, 0.61, 28.83], [-1.41, 1.85, 27.53], [-10.9, 3.81, 27.36], [-9.63, 1.9, 27.06]], "largest_force_eV_per_A": 0.059}, "run_times": ["structure search with the learned potential PET-MAD and D3 (148 atoms): 465 s on 16 vCPUs (AMD EPYC).", "r²SCAN+rVV10 potentials and edges of a bulk crystal in our DFT code, 2 runs (4 to 8 atoms): 5 to 9 s each on 16 vCPUs (AMD EPYC).", "HSE06 band edges of a bulk crystal in our DFT code, 2 runs (4 to 8 atoms): 8 to 15 s each on 16 vCPUs (AMD EPYC, Intel Xeon).", "r²SCAN+rVV10 relaxation of a slab in our DFT code, 5 runs (64 to 148 atoms): 62 to 1,574 s each on 16 vCPUs (AMD EPYC, Intel Xeon).", "r²SCAN+rVV10 single point of a slab in our DFT code, 5 runs (64 to 148 atoms): 30 to 234 s each on 16 vCPUs (AMD EPYC, Intel Xeon)."]}